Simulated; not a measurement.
{"series": "Core-level shifts of the host's atoms around a guest on a site of In next to Mg on a site of In in bixbyite In₂O₃", "what_changes": "the guest and the charge, and with them at times the shape or the kind of site", "about": "These values are gathered from the members' own records, and the series may have further members that aren't given here. A pair of members is compared in the methods that have both. The methods disagree on it if two put it in opposite orders, each by more than any stated margin, and it's otherwise too close to tell if one is within that margin. Signs are counted likewise. A percentage is null where the mean size is within the margin. Agreement between methods doesn't show that they're right.", "quantities": [{"quantity": "the O 1s shift of any O that is bonded to H, or else of the defect's own O, or else of the one whose bonds it changes most, or if our count of bonds finds none, of the one within 5.5 Å that has the largest initial-state shift, against its own site in the perfect crystal (or, if it's on none, the mean of the sites), in eV", "methods_and_checks": ["Each is a ΔSCF shift in VASP, with a whole core hole, on r²SCAN's structure in a cell of 160 sites, and is positive for a higher binding energy. A small v is a vacancy. This method missed its lab check: r²SCAN's shifts of hosts' atoms were a mean 56% off those measured for the same bonds at surfaces, at interfaces and in films, mostly too large at charged defects and too small at neutral ones, and its shifts of guests were 89% off. That of Si–H in silicon had the wrong sign, and no metal's line was checked."], "members": [{"member": "Ge_In–Mg_In(0)", "note": "The O is on or near a site of its own, 1.9 Å from the nearest part of the defect, and has 1 Ge at 1.91 Å, 2 In at 2.17 to 2.23 Å and 1 Mg at 2.38 Å. The site of In that holds Ge is of kind 1 of 2, which has 6 O at 2.18 Å in the perfect crystal. The site of In that holds Mg is of kind 2 of 2, which has 6 O at 2.13 to 2.23 Å in the perfect crystal. Another O's initial-state shift in r²SCAN is the other way, +0.23 eV against this one's -0.15.", "r²SCAN": -0.02, "HSE06": -0.04, "PBEsol": -0.02}, {"member": "Hf_In–Mg_In(0)", "note": "The O is on or near a site of its own, 2.1 Å from the nearest part of the defect, and has 1 Hf at 2.12 Å, 2 In at 2.13 to 2.21 Å and 1 Mg at 2.20 Å. The site of In that holds Hf is of kind 2 of 2, which has 6 O at 2.13 to 2.23 Å in the perfect crystal. The site of In that holds Mg is of kind 1 of 2, which has 6 O at 2.18 Å in the perfect crystal.", "r²SCAN": -0.06, "HSE06": -0.07, "PBEsol": -0.08}, {"member": "Mg_In–Mg_In(0)", "note": "The O is on or near a site of its own, 2.1 Å from the nearest part of the defect, and has 1 O at 1.52 Å, 1 Mg at 2.06 Å and 2 In at 2.38 to 2.39 Å. The site of In that holds Mg is of kind 2 of 2, which has 6 O at 2.13 to 2.23 Å in the perfect crystal. The site of In that holds Mg is of kind 2 of 2, which has 6 O at 2.13 to 2.23 Å in the perfect crystal. With the hole the lowest empty level lies only 0.15 eV in PBEsol above the highest filled one, at this k-point. So some charge may have fallen towards that hole, or another final state may lie close by, and this shift is less sure.", "r²SCAN": 2.08, "HSE06": 2.2, "PBEsol": 1.92}], "agreement": {"margin": 0.1, "all methods": {"on_each_member's_sign": {"agree": 1, "disagree": 0, "too_close_to_tell": 2}, "on_each_pair's_order": {"agree": 2, "disagree": 0, "too_close_to_tell": 1}}, "HSE06 against r²SCAN": {"on_each_member's_sign": {"agree": 1, "disagree": 0, "too_close_to_tell": 2}, "on_each_pair's_order": {"agree": 2, "disagree": 0, "too_close_to_tell": 1}, "mean_difference": 0.03, "mean_absolute_difference_as_percent_of_the_mean_size": 6.9, "mean_absolute_difference_in_changes_between_members_as_percent_of_their_mean_size": 6.5}, "PBEsol against r²SCAN": {"on_each_member's_sign": {"agree": 1, "disagree": 0, "too_close_to_tell": 2}, "on_each_pair's_order": {"agree": 2, "disagree": 0, "too_close_to_tell": 1}, "mean_difference": -0.06, "mean_absolute_difference_as_percent_of_the_mean_size": 8.3, "mean_absolute_difference_in_changes_between_members_as_percent_of_their_mean_size": 7.5}}}]}